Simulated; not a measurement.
{"material": "Pm-3m AuZn(100) on P4mm BaTiO₃(100)", "family": "metals on semiconductors and insulators", "design": {"substrate": "BaTiO3", "film": "AuZn", "fit": 1}, "method": "One abrupt interface between two stoichiometric slabs in vacuum, at 0 K, with the film strained to the substrate. Indices are on the axes of each space group's standard setting. Each crystal was relaxed beforehand in r²SCAN+rVV10 in VASP. The learned potential PET-MAD ranked its faces and endings, and with D3 chose the arrangement, and but for magnetic metals and some other magnets set the film's thinning and inner displacements and each slab's far face, which DFT holds as they are. r²SCAN+rVV10 in our DFT code (PAW, 480 eV, dipole correction) relaxed up to 6 Å on each side of the interface, and the same atoms of each slab alone, for up to three pairs of endings. The values are those of the pair with the highest work of separation less the cost of its two cuts, which is the potential's less what the bare slabs gain in DFT. Band edges are those of the unstrained bulk crystals in HSE06, plus any spin–orbit shift from r²SCAN in VASP, lined up by the atoms' potentials in each slab's middle, and followed to the interface along any field there.", "check_against_measurements": {"summary": "The barriers were compared with published measurements on 249 pairs, whatever face was measured and with a pair's two barriers related by its measured gap, and were 0.45 eV off for electrons and 0.53 for holes (root mean square), with the largest misses on wide gaps. Their differences between two substrates under one metal beat predicting none, though for electrons only narrowly without the gaps of over 5 eV, but those between two metals on one substrate didn't: they were 0.44 eV off against 0.38, though 70% of those measured at 0.2 eV or more had the right sign. The works were compared with those of 62 pairs, mostly from liquid drops on ceramics or glass and then raised by 28% (the median by which the solid metals' calculated surface energies exceed their liquids' measured surface tensions), and were 0.76 J/m² too high on average, most of all on nitrides, SiC and diamond, and their differences were worse than predicting none (1.04 against 0.54 J/m²). The dipole is unchecked. Where two metals' barriers were calculated to differ by 0.65 eV or more, the measured difference was typically a third of that, so a ranking of metals is the calculation's, and may not hold in real contacts. The 25 electron barriers that were calculated at 0.6 eV or less, with 1.5 eV or more for holes, were 0.5 eV too low on average. About a fifth of the library was added after this comparison: most of its magnets, ordered alloys and semimetals, every crystal of over 24 atoms, and those with Pr, Nd or a noble gas. Eleven electron barriers with those metals, seven of them Cr's, were then 0.77 eV off, or 0.43 without Cr on BN, which was 2.2 eV too low. Three more were stopped unfinished.", "properties": {"electron barrier": {"bar": "missed, with an error in a change of substrate of 0.63 eV, against a bar of 0.40 and 1.31 for predicting no change", "least_change_taken_as_resolved": "0.65 eV"}, "hole barrier": {"bar": "missed, with an error in a change of substrate of 0.80 eV, against a bar of 0.40 and 1.71 for predicting no change", "least_change_taken_as_resolved": "0.8 eV"}}, "failed": {"a barrier's change between two metals on one substrate": "an error of 0.44 eV, against a bar of 0.40 and 0.38 for predicting no change", "work of separation": "an error in a change of 1.04 J/m², against a bar of 0.45 and 0.54 for predicting no change"}}, "known_limit": "Against measurements of liquid metals on crystals with a gap, this method's works of separation did worse than predicting no change. They are those of ideal, clean faces, and can be many times the measured ones, above all on diamond, SiC and nitrides.", "warnings": ["Nothing tests how far the two crystals would react in time, or whether this interface could be grown. Other faces, endings or oxygen contents can give very different values."], "caution": "Some of these results are doubtful; see the notes after them.", "substrate": {"formula": "BaTiO3", "space_group": "P4mm", "lattice_lengths_A": [3.976, 3.976, 4.038], "face": "(100)", "cells_in_the_ending": 1, "outer_planes_before_relaxing": "TiO₂, BaO at 2.0 Å", "on_the_relaxed_bare_face": "each element's outermost atom lies at a depth of 0.0 Å for O, 0.1 Å for Ti and 1.9 Å for Ba", "hse06_gap_eV": 3.28, "r2scan_rvv10_gap_without_spin_orbit_coupling_eV": 2.21, "spin_orbit_coupling_included": true, "bare_ionisation_energy_eV": 7.46, "bare_electron_affinity_eV": 4.17}, "film": {"formula": "AuZn", "space_group": "Pm-3m", "lattice_lengths_A": [3.14, 3.14, 3.14], "face": "(100)", "cells_in_the_ending": 1, "outer_planes_before_relaxing": "Zn, Au at 1.6 Å", "on_the_relaxed_bare_face": "each element's outermost atom lies at a depth of 0.0 Å for Zn and 1.0 Å for Au", "note": "The lattice lengths are the unstrained crystal's, and the bare levels the strained film's.", "bare_work_function_eV": 4.21}, "fit": "8 cells of AuZn(100) on 5 of BaTiO₃(100), with [01-1] along [02-1], in 80.3 Å² and 189 atoms; the film is strained by +1.7% and +0.1% in the plane and −1.4% along its normal", "values": {"electron_barrier_eV": 0.08, "hole_barrier_eV": 3.2, "work_of_separation_J_per_m2": 1.28, "shortest_distance_across_A": 2.02, "interface_dipole_eV": -0.04}, "standard_errors": {"electron_barrier_eV": 0.2, "hole_barrier_eV": 0.2, "interface_dipole_eV": 0.2}, "definitions": {"electron_barrier_eV": "The substrate's conduction edge less the Fermi level.", "hole_barrier_eV": "The Fermi level less the substrate's valence edge.", "work_of_separation_J_per_m2": "The energy to part the interface into two relaxed slabs, with the film still strained.", "shortest_distance_across_A": "The shortest distance between an atom of the substrate and one of the film.", "interface_dipole_eV": "How far joining raises the film's levels against the substrate's, from where a common vacuum level puts them.", "standard_errors": "Rough allowances for tied endings, a field in a slab, charge in r²SCAN's bands or a semimetal's gap on the k-mesh. They aren't statistical, and leave out the method's own error."}, "search": ["the learned potential PET-MAD, with D3's dispersion, relaxed 32 placings of 4 pairs of endings, and has a work of separation of 1.48 J/m² for this one", "BaTiO₃ ends, before relaxing and in one cell of its face, in TiO₂, BaO at 2.0 Å", "AuZn ends, before relaxing and in one cell of its face, in Zn, Au at 1.6 Å"], "other_endings": ["in the same DFT with BaTiO₃ ending in BaO, TiO₂ at 2.0 Å, which ranks 0.26 J/m² behind: electron barrier 0.16 eV, hole barrier 3.13 eV, dipole +3.51 eV and work of separation 1.03 J/m², with a bare ionisation energy of 3.83 eV for BaTiO₃ and Zn–O nearest across (its joined cell's furthest atom, of Au, moved 1.06 Å; less sure, for charge in r²SCAN's own bands)", "in the same DFT with BaTiO₃ ending in BaO, TiO₂ at 2.0 Å and AuZn ending in Au, Zn at 1.6 Å, which ranks 0.49 J/m² behind: electron barrier 1.74 eV, hole barrier 1.54 eV, dipole +2.75 eV and work of separation 0.84 J/m², with a bare ionisation energy of 3.83 eV for BaTiO₃, a bare work function of 5.04 eV for AuZn and Au–O nearest across (its joined cell's furthest atom, of Zn, moved 1.15 Å)"], "bonding": "shortest distance across 2.02 Å (Zn–O, the film's atom first); contacts within 1.17 times their covalent radii and 0.7 Å of both atoms' shortest: Zn–O 8.7 per nm² at 2.02–2.13 Å, Zn–Ti 1.2 per nm² at 2.66 Å, Au–Ti 5.0 per nm² at 3.10–3.40 Å", "structure": {"cell_A": [[-7.952, 4.038, 0.0], [-3.976, -8.076, 0.0], [0.0, 0.0, 44.8]], "symbols": "Ba O Ti O O Ba O Ti O O Ba O Ti O O Ba O Ti O O Ba O Ti O O Ba O Ti O O Ba O Ti O O Ba O Ti O O Ba O Ti O O Ba O Ti O O Ba O Ti O O Ba O Ti O O Ba O Ti O O Ba O Ti O O Ba O Ti O O Ba O Ti O O Ba O Ti O O Ba O Ti O O Ba O Ti O O Ba O Ti O O Ba O Ti O O Ba O Ti O O Ba O Ti O O Ba O Ti O O Ba O Ti O O Au Zn Au Zn Au Zn Au Zn Au Zn Au Zn Au Zn Au Zn Au Zn Au Zn Au Zn Au Zn Au Zn Au Zn Au Zn Au Zn Au Zn Au Zn Au Zn Au Zn Au Zn Au Zn Au Zn Au Zn Au Zn Au Zn Au Zn Au Zn Au Zn Au Zn Au Zn Au Zn", "substrate_atoms": 125, "positions_from_the_learned_potential_A": [[-7.94, -4.02, 7.16], [-5.97, -2.07, 7.12], [-5.95, -1.96, 9.01], [-5.97, -0.07, 9.02], [-7.96, -2.06, 9.03], [-7.95, -4.02, 11.07], [-5.97, -2.07, 11.06], [-5.96, -1.95, 13.03], [-5.96, -0.08, 13.03], [-7.95, -2.06, 13.03], [-7.95, -4.03, 15.02], [-5.96, -2.06, 15.02], [-5.96, -1.95, 17.0], [-5.96, -0.08, 17.0], [-7.95, -2.06, 17.0], [-7.95, -4.03, 18.99], [-5.96, -2.06, 18.99], [-5.98, -1.96, 20.9], [-5.97, -0.08, 21.0], [-7.94, -2.07, 20.98], [-7.96, -4.07, 22.97], [-5.99, -2.06, 22.99], [-5.98, -2.11, 24.84], [-5.8, -0.27, 25.12], [-7.95, -2.13, 25.05], [-7.94, 0.02, 7.16], [-5.97, 1.97, 7.12], [-5.95, 2.07, 9.01], [-9.94, -4.11, 9.02], [-7.96, 1.98, 9.03], [-7.95, 0.01, 11.07], [-5.97, 1.97, 11.06], [-5.96, 2.09, 13.03], [-9.94, -4.12, 13.03], [-7.95, 1.97, 13.03], [-7.95, 0.01, 15.02], [-5.96, 1.97, 15.02], [-5.96, 2.09, 17.0], [-9.94, -4.12, 17.0], [-7.95, 1.97, 17.0], [-7.95, 0.01, 18.99], [-5.96, 1.97, 18.99], [-5.97, 2.06, 20.92], [-9.93, -4.14, 21.0], [-7.95, 1.97, 21.0], [-7.91, 0.02, 23.02], [-5.99, 1.97, 23.1], [-5.94, 2.18, 25.02], [-10.13, -4.07, 25.12], [-8.06, 1.81, 25.12], [-3.97, -4.02, 7.16], [-2.0, -2.07, 7.12], [-1.97, -1.96, 9.01], [-1.99, -0.07, 9.02], [-3.98, -2.06, 9.03], [-3.97, -4.02, 11.07], [-1.99, -2.07, 11.06], [-1.99, -1.95, 13.03], [-1.99, -0.08, 13.03], [-3.98, -2.06, 13.03], [-3.98, -4.03, 15.02], [-1.99, -2.06, 15.02], [-1.99, -1.95, 17.0], [-1.99, -0.08, 17.0], [-3.98, -2.06, 17.0], [-3.98, -4.03, 18.99], [-1.99, -2.06, 18.99], [-1.99, -1.95, 20.9], [-1.99, -0.09, 20.97], [-3.97, -2.05, 20.99], [-3.97, -4.04, 22.85], [-1.97, -2.02, 22.99], [-2.03, -1.98, 24.83], [-2.01, -0.08, 25.05], [-3.95, -2.25, 24.96], [-3.97, 0.02, 7.16], [-5.97, -6.11, 7.12], [-5.95, -6.0, 9.01], [-5.97, -4.11, 9.02], [-3.98, 1.98, 9.03], [-3.97, 0.01, 11.07], [-5.97, -6.1, 11.06], [-5.96, -5.99, 13.03], [-5.96, -4.12, 13.03], [-3.98, 1.97, 13.03], [-3.98, 0.01, 15.02], [-5.96, -6.1, 15.02], [-5.96, -5.99, 17.0], [-5.96, -4.12, 17.0], [-3.98, 1.97, 17.0], [-3.98, 0.01, 18.99], [-5.96, -6.1, 18.99], [-5.97, -6.02, 20.92], [-5.98, -4.14, 20.99], [-3.99, 1.95, 21.01], [-4.01, 0.03, 23.03], [-6.0, -6.15, 22.98], [-5.83, -5.99, 24.85], [-5.87, -4.13, 24.88], [-7.96, -5.94, 25.07], [-3.97, -8.06, 7.16], [-9.95, -2.07, 7.12], [-9.92, -1.96, 9.01], [-9.94, -0.07, 9.02], [-3.98, -6.1, 9.03], [-3.97, -8.06, 11.07], [-9.94, -2.07, 11.06], [-9.94, -1.95, 13.03], [-9.94, -0.08, 13.03], [-3.98, -6.1, 13.03], [-3.98, -8.06, 15.02], [-9.94, -2.06, 15.02], [-9.94, -1.95, 17.0], [-9.94, -0.08, 17.0], [-3.98, -6.1, 17.0], [-3.98, -8.06, 18.99], [-9.94, -2.06, 18.99], [-9.92, -1.97, 20.92], [-9.92, -0.09, 20.99], [-3.97, -6.11, 21.0], [-11.91, -4.04, 22.96], [-9.88, -2.1, 22.98], [-9.96, -1.89, 24.85], [-2.05, -4.11, 24.88], [-3.96, -6.06, 24.84], [-2.99, -2.18, 37.68], [-1.99, -0.16, 36.3], [-2.98, -2.18, 34.66], [-1.99, -0.16, 33.14], [-3.02, -2.26, 31.58], [-1.99, -0.19, 30.28], [-2.78, -2.22, 28.04], [-1.92, 0.03, 27.07], [-6.97, -0.17, 37.68], [-5.97, 1.86, 36.3], [-6.96, -0.16, 34.66], [-5.96, 1.86, 33.14], [-6.98, -0.18, 31.63], [-5.98, 1.84, 30.22], [-7.14, -0.32, 28.7], [-6.0, 1.85, 27.71], [-7.96, 2.86, 37.68], [-10.94, -3.19, 36.3], [-7.95, 2.87, 34.66], [-10.93, -3.19, 33.14], [-7.95, 2.87, 31.65], [-10.98, -2.91, 29.93], [-8.07, 3.08, 28.73], [-10.81, -3.54, 27.03], [-4.98, -6.22, 37.68], [-3.98, -4.2, 36.3], [-4.97, -6.22, 34.66], [-3.98, -4.2, 33.14], [-4.94, -6.16, 31.57], [-3.97, -4.17, 29.82], [-5.12, -5.73, 27.81], [-3.95, -3.85, 26.31], [-3.98, 0.84, 37.68], [-6.96, -5.21, 36.3], [-3.98, 0.85, 34.66], [-6.96, -5.21, 33.14], [-3.97, 0.86, 31.65], [-6.75, -5.13, 29.93], [-3.83, 0.72, 28.78], [-7.59, -5.46, 26.98], [-8.95, -4.2, 37.68], [-7.96, -2.18, 36.3], [-8.95, -4.2, 34.66], [-7.95, -2.18, 33.14], [-8.95, -4.2, 31.63], [-7.96, -2.2, 30.23], [-8.84, -4.08, 28.74], [-8.01, -2.23, 27.07], [-9.95, -1.18, 37.68], [-8.95, 0.85, 36.3], [-9.94, -1.17, 34.66], [-8.95, 0.85, 33.14], [-9.99, -1.13, 31.59], [-9.1, 0.83, 29.99], [-10.18, -1.12, 27.89], [-8.4, 1.08, 26.96], [-5.97, -3.19, 37.68], [-4.98, -1.17, 36.3], [-5.96, -3.19, 34.66], [-4.97, -1.17, 33.14], [-5.91, -3.24, 31.58], [-4.96, -1.29, 30.05], [-5.72, -2.88, 28.01], [-5.11, -0.51, 26.96]], "relaxed_positions_A": [[-7.94, -4.02, 7.16], [-5.97, -2.07, 7.12], [-5.95, -1.96, 9.01], [-5.97, -0.07, 9.02], [-7.96, -2.06, 9.03], [-7.95, -4.02, 11.07], [-5.97, -2.07, 11.06], [-5.96, -1.95, 13.03], [-5.96, -0.08, 13.03], [-7.95, -2.06, 13.03], [-7.95, -4.03, 15.02], [-5.96, -2.06, 15.02], [-5.96, -1.95, 17.0], [-5.96, -0.08, 17.0], [-7.95, -2.06, 17.0], [-7.95, -4.03, 18.99], [-5.96, -2.06, 18.99], [-5.98, -1.95, 20.92], [-5.97, -0.09, 21.01], [-7.94, -2.07, 20.97], [-7.96, -4.07, 22.97], [-6.0, -2.06, 23.01], [-5.99, -2.1, 24.86], [-5.78, -0.28, 25.15], [-7.96, -2.13, 25.08], [-7.94, 0.02, 7.16], [-5.97, 1.97, 7.12], [-5.95, 2.07, 9.01], [-9.94, -4.11, 9.02], [-7.96, 1.98, 9.03], [-7.95, 0.01, 11.07], [-5.97, 1.97, 11.06], [-5.96, 2.09, 13.03], [-9.94, -4.12, 13.03], [-7.95, 1.97, 13.03], [-7.95, 0.01, 15.02], [-5.96, 1.97, 15.02], [-5.96, 2.09, 17.0], [-9.94, -4.12, 17.0], [-7.95, 1.97, 17.0], [-7.95, 0.01, 18.99], [-5.96, 1.97, 18.99], [-5.96, 2.07, 20.94], [-9.94, -4.13, 21.0], [-7.96, 1.97, 21.0], [-7.92, 0.03, 23.02], [-5.99, 1.96, 23.1], [-5.93, 2.19, 25.02], [-10.15, -4.06, 25.15], [-8.06, 1.8, 25.14], [-3.97, -4.02, 7.16], [-2.0, -2.07, 7.12], [-1.97, -1.96, 9.01], [-1.99, -0.07, 9.02], [-3.98, -2.06, 9.03], [-3.97, -4.02, 11.07], [-1.99, -2.07, 11.06], [-1.99, -1.95, 13.03], [-1.99, -0.08, 13.03], [-3.98, -2.06, 13.03], [-3.98, -4.03, 15.02], [-1.99, -2.06, 15.02], [-1.99, -1.95, 17.0], [-1.99, -0.08, 17.0], [-3.98, -2.06, 17.0], [-3.98, -4.03, 18.99], [-1.99, -2.06, 18.99], [-1.98, -1.94, 20.92], [-1.99, -0.09, 20.98], [-3.97, -2.06, 20.99], [-3.96, -4.03, 22.86], [-1.97, -2.02, 23.01], [-2.02, -1.95, 24.86], [-2.02, -0.09, 25.08], [-3.95, -2.28, 24.98], [-3.97, 0.02, 7.16], [-5.97, -6.11, 7.12], [-5.95, -6.0, 9.01], [-5.97, -4.11, 9.02], [-3.98, 1.98, 9.03], [-3.97, 0.01, 11.07], [-5.97, -6.1, 11.06], [-5.96, -5.99, 13.03], [-5.96, -4.12, 13.03], [-3.98, 1.97, 13.03], [-3.98, 0.01, 15.02], [-5.96, -6.1, 15.02], [-5.96, -5.99, 17.0], [-5.96, -4.12, 17.0], [-3.98, 1.97, 17.0], [-3.98, 0.01, 18.99], [-5.96, -6.1, 18.99], [-5.96, -6.01, 20.94], [-5.98, -4.14, 21.0], [-4.0, 1.95, 21.0], [-4.01, 0.02, 23.03], [-6.02, -6.17, 22.98], [-5.82, -5.97, 24.84], [-5.9, -4.14, 24.86], [-7.97, -5.92, 25.12], [-3.97, -8.06, 7.16], [-9.95, -2.07, 7.12], [-9.92, -1.96, 9.01], [-9.94, -0.07, 9.02], [-3.98, -6.1, 9.03], [-3.97, -8.06, 11.07], [-9.94, -2.07, 11.06], [-9.94, -1.95, 13.03], [-9.94, -0.08, 13.03], [-3.98, -6.1, 13.03], [-3.98, -8.06, 15.02], [-9.94, -2.06, 15.02], [-9.94, -1.95, 17.0], [-9.94, -0.08, 17.0], [-3.98, -6.1, 17.0], [-3.98, -8.06, 18.99], [-9.94, -2.06, 18.99], [-9.92, -1.96, 20.93], [-9.92, -0.09, 21.0], [-3.98, -6.11, 21.0], [-11.91, -4.04, 22.96], [-9.87, -2.1, 22.99], [-9.95, -1.9, 24.84], [-2.06, -4.13, 24.91], [-3.97, -6.07, 24.81], [-3.0, -2.19, 37.69], [-2.01, -0.17, 36.31], [-2.99, -2.19, 34.66], [-2.0, -0.17, 33.15], [-3.01, -2.27, 31.58], [-1.99, -0.18, 30.25], [-2.81, -2.11, 28.16], [-1.91, 0.07, 27.12], [-6.98, -0.17, 37.69], [-5.98, 1.85, 36.31], [-6.97, -0.17, 34.66], [-5.98, 1.85, 33.15], [-7.01, -0.21, 31.62], [-6.01, 1.79, 30.23], [-7.14, -0.35, 28.68], [-6.01, 1.81, 27.65], [-7.97, 2.85, 37.69], [-10.95, -3.2, 36.31], [-7.96, 2.86, 34.66], [-10.95, -3.2, 33.15], [-7.96, 2.88, 31.64], [-11.02, -2.92, 29.96], [-8.03, 3.06, 28.74], [-10.83, -3.46, 27.09], [-4.99, -6.23, 37.69], [-4.0, -4.21, 36.31], [-4.98, -6.22, 34.66], [-3.99, -4.21, 33.15], [-4.98, -6.16, 31.58], [-3.98, -4.16, 29.85], [-4.97, -5.73, 27.81], [-3.83, -3.75, 26.42], [-4.0, 0.84, 37.69], [-6.98, -5.22, 36.31], [-3.99, 0.84, 34.66], [-6.97, -5.22, 33.15], [-3.98, 0.84, 31.65], [-6.72, -5.09, 29.92], [-3.86, 0.78, 28.79], [-7.49, -5.38, 27.03], [-8.97, -4.21, 37.69], [-7.97, -2.19, 36.31], [-8.96, -4.21, 34.66], [-7.97, -2.19, 33.15], [-8.94, -4.23, 31.62], [-7.99, -2.23, 30.21], [-8.9, -4.16, 28.76], [-8.04, -2.31, 27.11], [-9.96, -1.18, 37.69], [-8.97, 0.84, 36.31], [-9.95, -1.18, 34.66], [-8.96, 0.84, 33.15], [-10.02, -1.15, 31.59], [-9.08, 0.8, 30.03], [-10.1, -1.03, 27.99], [-8.45, 1.08, 27.01], [-5.99, -3.2, 37.69], [-4.99, -1.18, 36.31], [-5.98, -3.2, 34.66], [-4.98, -1.18, 33.15], [-5.91, -3.21, 31.58], [-4.95, -1.28, 30.05], [-5.74, -2.96, 28.02], [-5.08, -0.57, 27.02]], "largest_force_eV_per_A": 0.035}, "notes_on_the_results": {"warnings": ["The Fermi level has reached r²SCAN's own conduction band, whose carriers hold it back, so the barriers are less sure. The edges are read just behind the relaxed atoms."]}, "run_times": ["structure search with the learned potential PET-MAD and D3 (189 atoms): 468 s on 16 vCPUs (AMD EPYC).", "r²SCAN+rVV10 potentials and edges of a bulk crystal in our DFT code (5 atoms): 7 s on 16 vCPUs (Intel Xeon).", "HSE06 band edges of a bulk crystal in our DFT code (5 atoms): 14 s on 16 vCPUs (Intel Xeon).", "r²SCAN+rVV10 relaxation of a slab in our DFT code, 7 runs (64 to 189 atoms): 70 to 1,436 s each on 16 vCPUs (AMD EPYC).", "r²SCAN+rVV10 single point of a slab in our DFT code, 3 runs (189 atoms): 246 to 525 s each on 60 vCPUs (AMD EPYC).", "r²SCAN+rVV10 single point of a slab in our DFT code, 4 runs (64 to 125 atoms): 81 to 215 s each on 16 vCPUs (AMD EPYC, Intel Xeon)."]}